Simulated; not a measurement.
{"material": "I4/mmm WSi₂(001) on R3m GeTe(11-20)", "family": "metals on semiconductors and insulators", "design": {"substrate": "GeTe", "film": "WSi2", "fit": 1}, "method": "One abrupt interface between two stoichiometric slabs in vacuum, at 0 K, with the film strained to the substrate. Indices are on the axes of each space group's standard setting. Each crystal was relaxed beforehand in r²SCAN+rVV10 in VASP. The learned potential PET-MAD ranked its faces and endings, and with D3 chose the arrangement, and but for magnetic metals and some other magnets set the film's thinning and inner displacements and each slab's far face, which DFT holds as they are. r²SCAN+rVV10 in our DFT code (PAW, 480 eV, dipole correction) relaxed up to 6 Å on each side of the interface, and the same atoms of each slab alone, for up to three pairs of endings. The values are those of the pair with the highest work of separation less the cost of its two cuts, which is the potential's. Band edges are those of the unstrained bulk crystals in HSE06, plus any spin–orbit shift, lined up by the atoms' potentials in each slab's middle, and followed to the interface along any field there. The spin–orbit shifts of GeTe are HSE06's own, on that build. They're how far the whole zone's edges move, against the mean potential, when the coupling is turned on.", "check_against_measurements": {"summary": "The barriers were compared with published measurements on 249 pairs, whatever face was measured and with a pair's two barriers related by its measured gap, and were 0.45 eV off for electrons and 0.53 for holes (root mean square), with the largest misses on wide gaps. Their differences between two substrates under one metal beat predicting none, though for electrons only narrowly without the gaps of over 5 eV, but those between two metals on one substrate didn't: they were 0.44 eV off against 0.38, though 70% of those measured at 0.2 eV or more had the right sign. The works were compared with those of 62 pairs, mostly from liquid drops on ceramics or glass and then raised by 28% (the median by which the solid metals' calculated surface energies exceed their liquids' measured surface tensions), and were 0.76 J/m² too high on average, most of all on nitrides, SiC and diamond, and their differences were worse than predicting none (1.04 against 0.54 J/m²). The dipole is unchecked. Where two metals' barriers were calculated to differ by 0.65 eV or more, the measured difference was typically a third of that, so a ranking of metals is the calculation's, and may not hold in real contacts. The 25 electron barriers that were calculated at 0.6 eV or less, with 1.5 eV or more for holes, were 0.5 eV too low on average. About a fifth of the library was added after this comparison: most of its magnets, ordered alloys and semimetals, every crystal of over 24 atoms, and those with Pr, Nd or a noble gas. Eleven electron barriers with those metals, seven of them Cr's, were then 0.77 eV off, or 0.43 without Cr on BN, which was 2.2 eV too low. Three more were stopped unfinished.", "properties": {"electron barrier": {"bar": "missed, with an error in a change of substrate of 0.63 eV, against a bar of 0.40 and 1.31 for predicting no change", "least_change_taken_as_resolved": "0.65 eV"}, "hole barrier": {"bar": "missed, with an error in a change of substrate of 0.80 eV, against a bar of 0.40 and 1.71 for predicting no change", "least_change_taken_as_resolved": "0.8 eV"}}, "failed": {"a barrier's change between two metals on one substrate": "an error of 0.44 eV, against a bar of 0.40 and 0.38 for predicting no change", "work of separation": "an error in a change of 1.04 J/m², against a bar of 0.45 and 0.54 for predicting no change"}}, "known_limit": "Against measurements of liquid metals on crystals with a gap, this method's works of separation did worse than predicting no change. They are those of ideal, clean faces, and can be many times the measured ones, above all on diamond, SiC and nitrides. Our DFT code often warns that a k-mesh, which is shifted off Γ, lacks the crystal's symmetry. For 107 bulk crystals with that warning, the HSE06 gaps were within 0.1 eV of VASP's. Its effect on the slabs is untested.", "warnings": ["Nothing tests how far the two crystals would react in time, or whether this interface could be grown. Other faces, endings or oxygen contents can give very different values."], "caution": "Some of these results are doubtful; see the notes after them.", "substrate": {"formula": "GeTe", "space_group": "R3m", "lattice_lengths_A": [4.177, 4.177, 10.751], "face": "(11-20)", "cells_in_the_ending": 1, "outer_planes_before_relaxing": "GeTe, GeTe at 2.1 Å", "on_the_relaxed_bare_face": "each element's outermost atom lies at a depth of 0.0 Å for Te and 0.2 Å for Ge", "hse06_gap_eV": 0.6, "r2scan_rvv10_gap_without_spin_orbit_coupling_eV": 0.55, "spin_orbit_coupling_included": true, "bare_ionisation_energy_eV": 4.66, "bare_electron_affinity_eV": 4.06}, "film": {"formula": "WSi2", "space_group": "I4/mmm", "lattice_lengths_A": [3.204, 3.204, 7.795], "face": "(001)", "cells_in_the_ending": 1, "outer_planes_before_relaxing": "Si, W at 1.3 Å, Si at 2.6 Å", "on_the_relaxed_bare_face": "each element's outermost atom lies at a depth of 0.0 Å for Si and 1.3 Å for W", "note": "The lattice lengths are the unstrained crystal's, and the bare levels the strained film's.", "bare_work_function_eV": 4.67}, "fit": "13 cells of WSi₂(001) on 5 of GeTe(11-20), with [120] along [1-100], in 129.6 Å² and 227 atoms; the film is strained by +2.1% and −4.9% in the plane and +0.6% along its normal", "values": {"electron_barrier_eV": 0.57, "hole_barrier_eV": 0.04, "work_of_separation_J_per_m2": 1.48, "shortest_distance_across_A": 2.37, "interface_dipole_eV": 0.05}, "standard_errors": {}, "definitions": {"electron_barrier_eV": "The substrate's conduction edge less the Fermi level.", "hole_barrier_eV": "The Fermi level less the substrate's valence edge.", "work_of_separation_J_per_m2": "The energy to part the interface into two relaxed slabs, with the film still strained.", "shortest_distance_across_A": "The shortest distance between an atom of the substrate and one of the film.", "interface_dipole_eV": "How far joining raises the film's levels against the substrate's, from where a common vacuum level puts them."}, "search": ["the learned potential PET-MAD, with D3's dispersion, relaxed 32 placings, and has a work of separation of 1.34 J/m² for this one", "GeTe ends, before relaxing and in one cell of its face, in GeTe, GeTe at 2.1 Å", "WSi₂ ends, before relaxing and in one cell of its face, in Si, W at 1.3 Å, Si at 2.6 Å"], "other_endings": [], "bonding": "shortest distance across 2.37 Å (Si–Ge, the film's atom first); contacts within 1.17 times their covalent radii and 0.7 Å of both atoms' shortest: Si–Ge 6.2 per nm² at 2.37–2.51 Å, Si–Te 3.9 per nm² at 2.55–2.77 Å", "structure": {"cell_A": [[-4.039, 6.002, 0.0], [-13.52, -12.004, 0.0], [0.0, 0.0, 48.0]], "symbols": "Ge Te Ge Te Ge Te Ge Te Ge Te Ge Te Ge Te Ge Te Ge Te Ge Te Ge Te Ge Te Ge Te Ge Te Ge Te Ge Te Ge Te Ge Te Ge Te Ge Te Ge Te Ge Te Ge Te Ge Te Ge Te Ge Te Ge Te Ge Te Ge Te Ge Te Ge Te Ge Te Ge Te Ge Te Ge Te Ge Te Ge Te Ge Te Ge Te Ge Te Ge Te Ge Te Ge Te Ge Te Ge Te Ge Te Ge Te Ge Te Ge Te Ge Te Ge Te Ge Te Ge Te Ge Te Ge Te Si W Si Si W Si Si W Si Si W Si Si W Si Si W Si Si W Si Si W Si Si W Si Si W Si Si W Si Si W Si Si W Si Si W Si Si W Si Si W Si Si W Si Si W Si Si W Si Si W Si Si W Si Si W Si Si W Si Si W Si Si W Si Si W Si Si W Si Si W Si Si W Si Si W Si Si W Si Si W Si Si W Si Si W Si Si W Si Si W Si Si W Si Si W Si Si W Si", "substrate_atoms": 110, "positions_from_the_learned_potential_A": [[-8.94, 0.07, 7.35], [-9.13, -3.24, 7.08], [-11.16, -3.07, 8.96], [-7.12, -6.22, 9.16], [-8.73, 0.08, 11.43], [-9.1, -3.21, 11.35], [-10.96, -3.01, 13.41], [-7.07, -6.21, 13.41], [-8.66, -0.01, 15.5], [-9.09, -3.21, 15.5], [-10.96, -3.01, 17.59], [-7.07, -6.21, 17.59], [-8.66, -0.01, 19.68], [-9.09, -3.21, 19.68], [-10.96, -3.01, 21.77], [-7.07, -6.21, 21.77], [-8.65, 0.07, 23.93], [-9.14, -3.17, 23.92], [-11.06, -2.88, 26.0], [-7.09, -6.11, 26.12], [-7.72, 1.22, 28.73], [-8.92, -3.0, 28.0], [-4.62, 0.07, 7.35], [-4.82, -3.24, 7.08], [-6.84, -3.07, 8.96], [-6.84, -0.22, 9.16], [-4.41, 0.08, 11.43], [-4.78, -3.21, 11.35], [-6.64, -3.01, 13.41], [-6.79, -0.21, 13.41], [-4.34, -0.01, 15.5], [-4.77, -3.21, 15.5], [-6.64, -3.01, 17.59], [-6.79, -0.21, 17.59], [-4.34, -0.01, 19.68], [-4.77, -3.21, 19.68], [-6.64, -3.01, 21.77], [-6.79, -0.21, 21.77], [-4.48, -0.02, 23.91], [-4.74, -3.14, 23.8], [-6.72, -2.81, 26.07], [-6.75, -0.04, 25.91], [-2.2, 0.15, 28.92], [-4.8, -2.36, 28.02], [-0.3, 0.07, 7.35], [-4.53, 2.76, 7.08], [-6.56, 2.94, 8.96], [-2.52, -0.22, 9.16], [-0.09, 0.08, 11.43], [-4.5, 2.79, 11.35], [-6.36, 2.99, 13.41], [-2.47, -0.21, 13.41], [-0.02, -0.01, 15.5], [-4.49, 2.79, 15.5], [-6.36, 2.99, 17.59], [-2.47, -0.21, 17.59], [-0.02, -0.01, 19.68], [-4.49, 2.79, 19.68], [-6.36, 2.99, 21.77], [-2.47, -0.21, 21.77], [-0.17, -0.01, 23.99], [-4.45, 2.82, 23.81], [-6.36, 3.14, 25.79], [-2.48, -0.1, 25.78], [-3.95, 5.35, 28.15], [-4.5, 2.81, 27.77], [-13.54, -5.93, 7.35], [-13.74, -9.24, 7.08], [-2.24, 2.94, 8.96], [-15.76, -6.22, 9.16], [-13.33, -5.92, 11.43], [-13.7, -9.21, 11.35], [-2.04, 2.99, 13.41], [-15.71, -6.21, 13.41], [-13.26, -6.01, 15.5], [-13.69, -9.21, 15.5], [-2.04, 2.99, 17.59], [-15.71, -6.21, 17.59], [-13.26, -6.01, 19.68], [-13.69, -9.21, 19.68], [-2.04, 2.99, 21.77], [-15.71, -6.21, 21.77], [-13.23, -6.05, 23.9], [-13.65, -9.22, 23.86], [-2.12, 2.9, 26.05], [-15.77, -6.26, 26.1], [-12.74, -6.23, 28.62], [-13.53, -9.2, 28.0], [-9.22, -5.93, 7.35], [-13.45, -3.24, 7.08], [-11.44, -9.07, 8.96], [-11.44, -6.22, 9.16], [-9.01, -5.92, 11.43], [-13.42, -3.21, 11.35], [-11.24, -9.02, 13.41], [-11.39, -6.21, 13.41], [-8.94, -6.01, 15.5], [-13.41, -3.21, 15.5], [-11.24, -9.02, 17.59], [-11.39, -6.21, 17.59], [-8.94, -6.01, 19.68], [-13.41, -3.21, 19.68], [-11.24, -9.02, 21.77], [-11.39, -6.21, 21.77], [-9.02, -6.0, 24.07], [-13.36, -3.22, 23.88], [-11.29, -9.07, 26.03], [-11.37, -6.25, 25.93], [-8.96, -5.74, 28.24], [-13.43, -3.35, 28.17], [-8.05, -5.67, 40.92], [-10.33, -1.05, 39.59], [-8.05, -5.67, 38.35], [-10.33, -1.05, 37.04], [-8.05, -5.66, 35.73], [-10.33, -1.05, 34.44], [-8.06, -5.66, 33.12], [-10.33, -1.07, 31.86], [-7.99, -5.65, 30.5], [-11.06, -6.13, 40.92], [-9.3, -7.51, 39.59], [-11.06, -6.13, 38.35], [-9.3, -7.51, 37.04], [-11.06, -6.13, 35.73], [-9.3, -7.51, 34.44], [-11.06, -6.13, 33.12], [-9.31, -7.49, 31.88], [-11.05, -6.13, 30.48], [-11.57, -2.9, 40.92], [-9.81, -4.28, 39.59], [-11.58, -2.9, 38.35], [-9.81, -4.28, 37.04], [-11.58, -2.89, 35.73], [-9.82, -4.28, 34.44], [-11.58, -2.9, 33.14], [-9.83, -4.3, 31.86], [-11.62, -2.9, 30.59], [-13.56, -9.82, 40.92], [-15.84, -5.2, 39.59], [-13.56, -9.82, 38.35], [-15.84, -5.2, 37.04], [-13.56, -9.82, 35.73], [-15.84, -5.2, 34.44], [-13.56, -9.82, 33.13], [-15.83, -5.17, 31.87], [-13.58, -9.81, 30.55], [-14.07, -6.59, 40.92], [-12.31, -7.97, 39.59], [-14.07, -6.59, 38.35], [-12.31, -7.97, 37.04], [-14.08, -6.59, 35.73], [-12.31, -7.97, 34.44], [-14.07, -6.59, 33.13], [-12.31, -7.97, 31.87], [-14.15, -6.59, 30.57], [-10.55, -9.36, 40.92], [-12.83, -4.74, 39.59], [-10.55, -9.36, 38.35], [-12.82, -4.74, 37.04], [-10.55, -9.36, 35.73], [-12.83, -4.74, 34.44], [-10.55, -9.35, 33.14], [-12.83, -4.75, 31.89], [-14.55, -3.35, 30.56], [-3.05, 1.72, 40.92], [-1.29, 0.34, 39.59], [-3.05, 1.72, 38.35], [-1.29, 0.34, 37.04], [-3.05, 1.72, 35.73], [-1.29, 0.34, 34.44], [-3.05, 1.72, 33.12], [-1.28, 0.34, 31.85], [-3.02, 1.74, 30.55], [-3.56, 4.95, 40.92], [-15.32, -8.44, 39.59], [-3.57, 4.95, 38.35], [-15.32, -8.44, 37.04], [-3.57, 4.95, 35.73], [-15.32, -8.44, 34.44], [-3.56, 4.97, 33.13], [-15.33, -8.44, 31.87], [-3.47, 4.99, 30.53], [-5.55, -1.97, 40.92], [-3.79, -3.36, 39.59], [-5.55, -1.97, 38.35], [-3.79, -3.36, 37.04], [-5.55, -1.97, 35.73], [-3.79, -3.36, 34.43], [-5.55, -1.97, 33.12], [-7.83, 2.62, 31.85], [-5.55, -2.01, 30.53], [-6.06, 1.26, 40.92], [-4.3, -0.13, 39.59], [-6.06, 1.26, 38.35], [-4.3, -0.12, 37.04], [-6.07, 1.26, 35.73], [-4.3, -0.13, 34.43], [-6.06, 1.25, 33.12], [-4.31, -0.12, 31.85], [-6.05, 1.27, 30.54], [-2.54, -1.51, 40.92], [-4.82, 3.11, 39.59], [-2.54, -1.51, 38.35], [-4.82, 3.11, 37.04], [-2.54, -1.51, 35.73], [-4.82, 3.11, 34.43], [-2.54, -1.51, 33.11], [-4.81, 3.11, 31.85], [-2.55, -1.57, 30.55], [-8.56, -2.44, 40.92], [-6.8, -3.82, 39.59], [-8.56, -2.43, 38.35], [-6.8, -3.82, 37.04], [-8.56, -2.43, 35.73], [-6.8, -3.82, 34.44], [-8.57, -2.44, 33.13], [-6.81, -3.82, 31.87], [-8.58, -2.46, 30.56], [-9.07, 0.8, 40.92], [-7.31, -0.59, 39.59], [-9.08, 0.8, 38.35], [-7.31, -0.59, 37.04], [-9.08, 0.8, 35.73], [-7.31, -0.59, 34.43], [-9.08, 0.78, 33.13], [-7.31, -0.6, 31.86], [-9.17, 0.75, 30.56]], "relaxed_positions_A": [[-8.94, 0.07, 7.35], [-9.13, -3.24, 7.08], [-11.16, -3.07, 8.96], [-7.12, -6.22, 9.16], [-8.73, 0.08, 11.43], [-9.1, -3.21, 11.35], [-10.96, -3.01, 13.41], [-7.07, -6.21, 13.41], [-8.66, -0.01, 15.5], [-9.09, -3.21, 15.5], [-10.96, -3.01, 17.59], [-7.07, -6.21, 17.59], [-8.66, -0.01, 19.68], [-9.09, -3.21, 19.68], [-10.96, -3.01, 21.77], [-7.07, -6.21, 21.77], [-8.7, 0.06, 23.89], [-9.12, -3.15, 23.89], [-11.12, -2.85, 25.84], [-7.15, -6.11, 26.05], [-7.76, 1.16, 28.65], [-8.98, -2.99, 27.98], [-4.62, 0.07, 7.35], [-4.82, -3.24, 7.08], [-6.84, -3.07, 8.96], [-6.84, -0.22, 9.16], [-4.41, 0.08, 11.43], [-4.78, -3.21, 11.35], [-6.64, -3.01, 13.41], [-6.79, -0.21, 13.41], [-4.34, -0.01, 15.5], [-4.77, -3.21, 15.5], [-6.64, -3.01, 17.59], [-6.79, -0.21, 17.59], [-4.34, -0.01, 19.68], [-4.77, -3.21, 19.68], [-6.64, -3.01, 21.77], [-6.79, -0.21, 21.77], [-4.43, -0.03, 23.89], [-4.77, -3.15, 23.83], [-6.78, -2.83, 26.04], [-6.87, -0.04, 25.96], [-2.17, 0.07, 28.8], [-4.81, -2.43, 27.96], [-0.3, 0.07, 7.35], [-4.53, 2.76, 7.08], [-6.56, 2.94, 8.96], [-2.52, -0.22, 9.16], [-0.09, 0.08, 11.43], [-4.5, 2.79, 11.35], [-6.36, 2.99, 13.41], [-2.47, -0.21, 13.41], [-0.02, -0.01, 15.5], [-4.49, 2.79, 15.5], [-6.36, 2.99, 17.59], [-2.47, -0.21, 17.59], [-0.02, -0.01, 19.68], [-4.49, 2.79, 19.68], [-6.36, 2.99, 21.77], [-2.47, -0.21, 21.77], [-0.08, -0.05, 23.99], [-4.43, 2.82, 23.82], [-6.37, 3.08, 25.78], [-2.46, -0.15, 25.82], [-3.89, 5.31, 28.11], [-4.52, 2.76, 27.86], [-13.54, -5.93, 7.35], [-13.74, -9.24, 7.08], [-2.24, 2.94, 8.96], [-15.76, -6.22, 9.16], [-13.33, -5.92, 11.43], [-13.7, -9.21, 11.35], [-2.04, 2.99, 13.41], [-15.71, -6.21, 13.41], [-13.26, -6.01, 15.5], [-13.69, -9.21, 15.5], [-2.04, 2.99, 17.59], [-15.71, -6.21, 17.59], [-13.26, -6.01, 19.68], [-13.69, -9.21, 19.68], [-2.04, 2.99, 21.77], [-15.71, -6.21, 21.77], [-13.23, -6.1, 23.86], [-13.62, -9.21, 23.93], [-2.07, 2.89, 26.05], [-15.67, -6.32, 26.09], [-12.75, -6.47, 28.59], [-13.42, -9.3, 27.99], [-9.22, -5.93, 7.35], [-13.45, -3.24, 7.08], [-11.44, -9.07, 8.96], [-11.44, -6.22, 9.16], [-9.01, -5.92, 11.43], [-13.42, -3.21, 11.35], [-11.24, -9.02, 13.41], [-11.39, -6.21, 13.41], [-8.94, -6.01, 15.5], [-13.41, -3.21, 15.5], [-11.24, -9.02, 17.59], [-11.39, -6.21, 17.59], [-8.94, -6.01, 19.68], [-13.41, -3.21, 19.68], [-11.24, -9.02, 21.77], [-11.39, -6.21, 21.77], [-9.02, -5.99, 23.97], [-13.31, -3.21, 23.86], [-11.2, -9.0, 25.84], [-11.33, -6.26, 25.86], [-9.03, -5.72, 28.25], [-13.22, -3.43, 28.24], [-8.05, -5.69, 40.88], [-10.33, -1.07, 39.56], [-8.06, -5.69, 38.31], [-10.33, -1.07, 37.0], [-8.06, -5.69, 35.7], [-10.34, -1.07, 34.38], [-8.06, -5.67, 33.06], [-10.36, -1.12, 31.77], [-7.95, -5.66, 30.41], [-11.07, -6.15, 40.88], [-9.31, -7.54, 39.56], [-11.07, -6.15, 38.31], [-9.31, -7.54, 37.0], [-11.07, -6.15, 35.7], [-9.31, -7.52, 34.39], [-11.07, -6.15, 33.07], [-9.31, -7.5, 31.83], [-11.03, -6.18, 30.39], [-11.58, -2.92, 40.88], [-9.82, -4.3, 39.56], [-11.58, -2.92, 38.31], [-9.82, -4.3, 37.0], [-11.58, -2.92, 35.7], [-9.82, -4.31, 34.38], [-11.59, -2.94, 33.08], [-9.84, -4.31, 31.78], [-11.67, -2.93, 30.48], [-13.56, -9.85, 40.88], [-15.85, -5.23, 39.56], [-13.57, -9.85, 38.31], [-15.84, -5.23, 37.0], [-13.57, -9.84, 35.7], [-15.84, -5.22, 34.39], [-13.57, -9.84, 33.09], [-15.83, -5.16, 31.81], [-13.6, -9.82, 30.48], [-14.08, -6.61, 40.88], [-12.32, -8.0, 39.56], [-14.08, -6.61, 38.31], [-12.32, -8.0, 37.0], [-14.08, -6.61, 35.7], [-12.32, -7.99, 34.39], [-14.09, -6.62, 33.07], [-12.33, -7.98, 31.8], [-14.22, -6.62, 30.49], [-10.55, -9.38, 40.88], [-12.83, -4.77, 39.56], [-10.56, -9.38, 38.31], [-12.83, -4.77, 37.0], [-10.56, -9.38, 35.7], [-12.84, -4.77, 34.39], [-10.55, -9.35, 33.09], [-12.84, -4.8, 31.82], [-14.56, -3.34, 30.5], [-3.06, 1.7, 40.88], [-1.3, 0.31, 39.56], [-3.06, 1.7, 38.31], [-1.3, 0.31, 37.0], [-3.06, 1.7, 35.7], [-1.3, 0.31, 34.38], [-3.05, 1.68, 33.06], [-1.26, 0.3, 31.79], [-3.0, 1.69, 30.43], [-3.57, 4.93, 40.88], [-15.33, -8.46, 39.56], [-3.57, 4.93, 38.31], [-15.33, -8.46, 37.0], [-3.58, 4.93, 35.7], [-15.34, -8.46, 34.39], [-3.57, 4.94, 33.07], [-15.35, -8.48, 31.8], [-3.38, 5.01, 30.43], [-5.56, -2.0, 40.88], [-3.8, -3.38, 39.56], [-5.56, -2.0, 38.31], [-3.8, -3.38, 37.0], [-5.56, -1.99, 35.7], [-3.79, -3.38, 34.38], [-5.55, -1.99, 33.07], [-7.83, 2.59, 31.75], [-5.57, -2.0, 30.43], [-6.07, 1.23, 40.88], [-4.31, -0.15, 39.56], [-6.07, 1.24, 38.31], [-4.31, -0.15, 37.0], [-6.07, 1.24, 35.7], [-4.31, -0.15, 34.38], [-6.07, 1.24, 33.05], [-4.33, -0.13, 31.76], [-6.08, 1.21, 30.44], [-2.54, -1.54, 40.88], [-4.82, 3.08, 39.56], [-2.55, -1.53, 38.31], [-4.82, 3.08, 37.0], [-2.55, -1.53, 35.7], [-4.82, 3.08, 34.37], [-2.55, -1.54, 33.05], [-4.8, 3.1, 31.79], [-2.59, -1.55, 30.48], [-8.57, -2.46, 40.88], [-6.81, -3.84, 39.56], [-8.57, -2.46, 38.31], [-6.81, -3.84, 37.0], [-8.57, -2.46, 35.7], [-6.81, -3.84, 34.39], [-8.59, -2.47, 33.08], [-6.81, -3.83, 31.82], [-8.56, -2.47, 30.48], [-9.08, 0.77, 40.88], [-7.32, -0.61, 39.56], [-9.08, 0.77, 38.31], [-7.32, -0.61, 37.0], [-9.09, 0.78, 35.7], [-7.32, -0.61, 34.38], [-9.09, 0.75, 33.06], [-7.33, -0.65, 31.81], [-9.2, 0.69, 30.48]], "largest_force_eV_per_A": 0.056}, "notes_on_the_results": {"warnings": ["The joined cell has rearranged, moving an atom of Ge in GeTe by 2.3 Å, and another search could end elsewhere.", "The crystals have begun to react or mix, and the values include that. These atoms have lost at least half of their shortest bonds to their own crystal, and are bonded to the other: 2 Ge of GeTe (from Te to Si).", "The comparison with measurements had no search of the whole zone, and took every spin–orbit shift from r²SCAN, so it doesn't test how the edges of GeTe are found here."]}, "run_times": ["structure search with the learned potential PET-MAD and D3 (227 atoms): 475 s on 16 vCPUs (AMD EPYC).", "r²SCAN+rVV10 potentials and edges of a bulk crystal in our DFT code (2 atoms): 11 s on 16 vCPUs (AMD EPYC).", "HSE06 band edges of a bulk crystal in our DFT code (2 atoms): 11 s on 16 vCPUs (AMD EPYC).", "r²SCAN+rVV10 relaxation of a slab in our DFT code, 3 runs (110 to 227 atoms): 117 to 866 s each on 16 vCPUs (AMD EPYC).", "r²SCAN+rVV10 single point of a slab in our DFT code (227 atoms): 546 s on 60 vCPUs (AMD EPYC).", "r²SCAN+rVV10 single point of a slab in our DFT code, 2 runs (110 to 117 atoms): 98 to 617 s each on 16 vCPUs (AMD EPYC, Intel Xeon).", "HSE06 band edges of GeTe, at listed points and over the zone, in our DFT code (2 atoms): 11 s on 16 vCPUs (AMD EPYC).", "HSE06 band edges of GeTe over the zone, without and with spin–orbit coupling, each started from r²SCAN, in our DFT code (2 atoms): 110 s on 16 vCPUs (Intel Xeon)."]}